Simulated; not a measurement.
{"formula": "FrTl4Br5", "space_group": "Immm", "property": "orbital make-up of the electronic states", "method": {"name": "r²SCAN+rVV10, with Löwdin's projections of the states", "program": "our DFT code", "known_error": "In our tests on 61 crystals, our DFT code and VASP agreed within 0.05 eV on a centre and 1 point on a share nine times in ten, but another choice of orbitals often changes a share by 10 to 60% of itself, and typically moves a centre by 0.1 eV, or by 0.3 for an early metal's d and 0.7 for a metal's p."}, "notes": ["Our DFT code projects the states on free atoms' orbitals, made orthogonal by Löwdin's method, and our own script averages over energy, so counts and shares are approximate.", "A shell's centre is the mean energy of the middle 80% of its filled states, over all its element's atoms, and its marks are the means around their 10% and 90% points. Its count includes its share of the bonds, so a formally empty shell has one too.", "Energies are from the valence-band top, and states are counted down to −17 eV. A shell may have gaps between its marks, so its centre is a mean and needn't be a level. Weight in a distant band can pull a mark far out, and the centre too.", "The shares of the highest filled and the lowest empty state are means over any states that are degenerate with them. Those within 0.3 eV can differ, since a flatter band nearby can outweigh that state.", "The rest of the states lies in shells that aren't named, such as most elements' outer s, or in no orbital, as between the atoms. Most metals' empty p shells aren't projected on, so their neighbours' counts and shares take in part of that weight.", "These states are calculated without spin–orbit coupling, which would split Br 4p and Tl 6p.", "The remaining notes are on the crystal's structure and ground state.", "Nearly all the compounds of Fr from which the hull is built are copies of like elements' compounds, so a missing competing phase is likelier than usual.", "Without spin–orbit coupling, the gap in r²SCAN+rVV10 of a halide of Tl or Pb is typically about 10% too narrow.", "With spin–orbit coupling a gap in r²SCAN+rVV10 is usually too narrow, so it needn't be nearer the real one than the gap without."], "structure": {"cell": {"a": 4.734, "b": 6.795, "c": 23.975}, "sites": [["Fr", "2a", 0, 0, 0], ["Tl", "4i", 0, 0, 0.2072], ["Tl", "4i", 0, 0, 0.3985], ["Br", "2d", 0.5, 0, 0.5], ["Br", "4j", 0.5, 0, 0.1144], ["Br", "4j", 0.5, 0, 0.3055]], "relaxed_in": "r²SCAN+rVV10", "starting_structure": "a guess, made by putting other elements into another crystal's structure, with its cell estimated from like compounds, by learned potentials and a fit to DFT's volumes"}, "values": {"filled_shells": {"Tl 6s": {"electrons_per_atom": 2.0, "centre_eV": -3.78, "lower_mark_eV": -4.8, "upper_mark_eV": -0.6}, "Tl 6p": {"electrons_per_atom": 0.8, "centre_eV": null, "lower_mark_eV": null, "upper_mark_eV": -1.3}, "Br 4p": {"electrons_per_atom": 5.4, "centre_eV": -1.7, "lower_mark_eV": -3.3, "upper_mark_eV": -0.7}}, "shares_within_0.3_eV_of_the_valence_band_top_percent": {"Br 4p": 66, "Tl 6s": 31, "Tl 6p": 2, "the rest": 1}, "shares_within_0.3_eV_of_the_conduction_band_bottom_percent": {"Tl 6p": 82, "Br 4p": 3, "Tl 6s": 1, "the rest": 14}, "shares_of_the_highest_filled_state_percent": {"Br 4p": 66, "Tl 6s": 33, "the rest": 1}, "shares_of_the_lowest_empty_state_percent": {"Tl 6p": 82, "Br 4p": 2, "the rest": 16}}, "ground_state": {"method": "r²SCAN+rVV10", "program": "our DFT code", "energy_above_hull_meV_per_atom": 52, "magnetic_order": "none"}, "notes_on_the_results": {"notes": ["Part of Tl 6p lies far down, among the s bands, which pull its lower mark down to −14.0 eV, and can pull its centre too, which comes out at −3.78 eV, so neither is given as a value."]}, "run_times": {"this_property": ["Our DFT code, r²SCAN+rVV10 single point with density of states (10 atoms, 6×6×6 k-mesh, 12×12×12 k-mesh for the density of states): 66 s on 16 vCPUs (Intel Xeon)."]}}